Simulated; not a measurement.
{"formula": "Mg4Al5", "space_group": "P6_3/mmc", "property": "Bader charges", "method": {"name": "r²SCAN, with Bader's analysis of the density", "program": "our DFT code", "known_error": "In our tests on over 100 crystals, our DFT code's and VASP's mean charges of an element differed by 0.01 e in the median, and by about 0.3 e at most, in perchlorates, where our DFT code's match a calculation with all the electrons."}, "notes": ["Sites are numbered by element in the order of the structure's list, and are given only where an element's atoms differ by 0.05 e or more.", "A Bader charge is not an oxidation state: in a salt it's usually smaller, and in an alloy it also counts how the atoms share the space.", "Our own script averages the atoms' charges, and gives any maximum of the density on a bond between two like atoms of a non-metal or metalloid to those atoms.", "Electrons between the atoms, as in an electride, count as an atom's unless the density has a maximum there."], "structure": {"cell": {"a": 5.247, "c": 15.713}, "sites": [["Mg", "4e", 0, 0, 0.1495], ["Mg", "4f", "1/3", "2/3", 0.0735], ["Al", "4f", "1/3", "2/3", 0.606], ["Al", "6h", 0.4978, 0.9956, 0.25]], "relaxed_in": "r²SCAN", "starting_structure": "a guess, made by putting other elements into another crystal's structure, and relaxing or resizing it with learned potentials"}, "values": {"mean_charges_e": {"Mg": 1.41, "Al": -1.13}, "charges_of_unlike_sites_e": {"Al1": -1.62, "Al2": -0.81}, "mean_basin_volumes_Å3": {"Mg": 9.3, "Al": 30.0}}, "ground_state": {"method": "r²SCAN", "program": "our DFT code", "energy_above_hull_meV_per_atom": 88, "magnetic_order": "none"}, "run_times": {"this_property": ["Our DFT code, r²SCAN single point with Bader charges (18 atoms, 400 k-points): 11 s on 16 vCPUs (AMD EPYC)."]}}